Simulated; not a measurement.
{"title": "Diffusion of Cu through CsCl-type RuSi, as an interstitial", "series": ["Cu in silicides, between the sites", "Guests in CsCl-type RuSi, between the sites"], "method": "Plane-wave PAW DFT in our DFT code, in a neutral periodic cell of the ideal crystal, of fixed size, at 0 K, with no zero-point energy or spin–orbit coupling. The learned potential PET-OMat-S 1.0 proposed starting structures, and gives none of the values. r²SCAN relaxed them with quicker settings: a 2×2×2 k-mesh, a smearing of 0.2 eV, coarser grids, larger cores for a host's late metals, and plane waves that fade out around 390 eV. r²SCAN's energies are single points at those structures, on a 6×6×6 mesh (interpolated from a coarser one) with that cutoff at 450 eV and a search for lower electronic and magnetic states, and are extrapolated from a smearing of 0.1 eV to none. PBEsol, RPBE and optB86b-vdW gave single points on the coarse mesh, with spin only where r²SCAN has moments and with those structures stretched to each one's own lattice, and take r²SCAN's correction for the mesh.", "search": "The potential found 7 forms and tried 52 paths between them. r²SCAN then made 13 relaxations, screened the saddles that could matter by single points, and made 7 climbing-image elastic bands, from bent starts. No saddle's vibrations were calculated. The search lets the guest push out a host atom that stays near, but adds no other defect to the ideal crystal. This is diffusion through the perfect lattice, while in a real film grain boundaries are often much faster.", "definitions": "The migration barrier is the highest saddle of the lowest path found on which the guest can travel without end, over the defect's lowest form. The highest saddle over the guest's own element is the solution energy plus the barrier. The guest comes from face-centred cubic Cu. A relaxation volume is by how much the defect would swell a free crystal, and directions are on the conventional cell's three axes.", "known_errors": "Interstitials' barriers in compounds haven't been checked against measurements. In tests, a final mesh 1.6 times as dense moved 9 barriers by 0.01 eV on average (0.4% of their size, and 0.03 eV at most), and 21 vacancies' formation energies by 0.03 eV on average (1.4% of their size, and 0.13 eV at most). Cells of twice the size moved 14 barriers by 0.09 eV on average (3.0% of their size, and 0.39 eV at most), and 12 vacancies' formation energies by 0.07 eV on average (2.3% of their size, and 0.29 eV at most). VASP in our DFT code's place moved 7 barriers by 0.01 eV on average (0.3% of their size, and 0.02 eV at most), and 4 vacancies' formation energies by 0.01 eV on average (0.3% of their size, and 0.02 eV at most). The search can miss a lower path or form. Of 53 routes that a test searched again, twice as hard and with other potentials, 4 ended with a saddle or a resting form over 0.1 eV lower, and 2 with one that much higher, by up to 23% of the barrier. ", "host": {"name": "CsCl-type RuSi", "structure": "CsCl type", "space_group": "Pm-3m (221)", "r²SCAN lattice constants, Å": [2.914, 2.914, 2.914], "r²SCAN bulk modulus, GPa": 279, "supercell": "108 sites, at least 12.36 Å from their images", "formation energy, eV per atom": {"r²SCAN": -0.65, "PBEsol": -0.71, "RPBE": -0.6, "optB86b-vdW": -0.59}, "r²SCAN mean Bader charges, e": {"Ru": -0.78, "Si": 0.78}, "r²SCAN chemical potentials, in eV from the pure elements'": {"Si-rich": {"Ru": -1.3, "Si": 0.0}}}, "values": {"migration barrier, eV": {"r²SCAN": 0.49, "PBEsol": 0.63, "RPBE": 0.55, "optB86b-vdW": 0.66}, "solution energy, eV": {"r²SCAN": 6.43, "PBEsol": 6.28, "RPBE": 5.97, "optB86b-vdW": 5.91}, "highest saddle over the guest's own element, eV": {"r²SCAN": 6.91, "PBEsol": 6.91, "RPBE": 6.51, "optB86b-vdW": 6.57}, "directions": "That barrier is for travel in all three dimensions.", "agreement": "r²SCAN, PBEsol, RPBE and optB86b-vdW put the migration barrier from 0.49 to 0.66 eV, a spread of 35% of r²SCAN's value."}, "rates": {"about": "Each is log₁₀ of a rate in s⁻¹, as ν exp(−E/kT) with that functional's energy. ν is 3.5 THz, the frequency in a sine-shaped well of the limiting hop's r²SCAN height, length and mass. That leaves out the entropy and the number of equivalent hops, which can add two or more decades, and an error of 0.1 eV is 0.75 decades at 400 °C.", "one interstitial's passages over the highest saddle": {"100 °C": {"r²SCAN": 6.0, "PBEsol": 4.1, "RPBE": 5.2, "optB86b-vdW": 3.7}, "400 °C": {"r²SCAN": 8.9, "PBEsol": 7.9, "RPBE": 8.5, "optB86b-vdW": 7.6}, "800 °C": {"r²SCAN": 10.3, "PBEsol": 9.6, "RPBE": 10.0, "optB86b-vdW": 9.5}}}, "the lowest form, in r²SCAN": {"form": "The guest lies off the sites, 1.46 Å from the nearest.", "guest's nearest atoms' distances, Å": {"Si": [2.06, 2.06], "Ru": [2.29, 2.3, 2.3, 2.3]}, "guest's Bader charge, e": -0.85, "guest's Bader volume, Å³": 11.5, "guest's moment, μB": 0.0, "relaxation volume, Å³": 22.3, "atoms around the guest (x y z from it, Å)": "Si 0.00 0.00 -2.06; Si 0.00 0.00 2.06; Ru -1.62 -1.62 0.00; Ru 1.62 -1.62 0.00; Ru -1.62 1.62 0.00; Ru 1.62 1.62 0.00; Si -2.93 0.00 -1.43; Si -2.93 0.00 1.43; Si 0.00 -2.93 -1.43; Si 0.00 2.93 -1.43; Si 0.00 -2.93 1.43; Si 0.00 2.93 1.43; Si 2.93 0.00 -1.43; Si 2.93 0.00 1.43"}, "the highest saddle, in r²SCAN": {"on a hop in which": "an atom of Si moves 1.41 Å and the guest moves 1.39 Å", "guest's nearest atoms' distances, Å": {"Si": [2.0, 2.4, 2.4], "Ru": [2.25, 2.25]}, "guest's Bader charge, e": -0.55, "guest's Bader volume, Å³": 10.6, "guest's moment, μB": 0.0, "relaxation volume, Å³": 21.7, "atoms around the guest (x y z from it, Å)": "Si -1.41 -1.41 0.00; Ru 1.00 1.00 -1.75; Ru 1.00 1.00 1.75; Si -0.57 2.33 0.00; Si 2.33 -0.57 0.00; Ru -2.04 0.79 -1.50; Ru -2.04 0.79 1.50; Ru 0.79 -2.04 -1.50; Ru 0.79 -2.04 1.50; Si -0.58 -0.58 -3.01; Si -0.58 -0.58 3.01; Si 2.30 2.30 0.00"}, "path": {"about": "Energies here are r²SCAN's with the quicker settings, over form A, which is the lowest with the final ones. These hops can be repeated without end, and each round advances the guest by 2.06 Å along [0 1 -1] on average.", "forms": {"A": {"energy, eV": 0.0, "form": "The guest lies off the sites, 1.46 Å from the nearest."}, "B": {"energy, eV": 0.34, "form": "The guest is on a site of Si, 0.58 Å from its centre. An atom of Si lies off the sites, 2.06 Å from the guest."}}, "hops": [{"from": "A", "to": "B", "in which": "an atom of Si moves 0.92 Å and the guest moves 0.92 Å", "top, eV": 0.45}, {"from": "B", "to": "A", "in which": "an atom of Si moves 1.41 Å and the guest moves 1.39 Å", "top, eV": 0.45}]}, "run_times": ["r²SCAN relaxation of the perfect supercell, in our DFT code (108 atoms): 90 s on 16 vCPUs (Intel Xeon).", "r²SCAN single points at the full cutoff, on the fine mesh with a search for lower electronic states, and on the coarse mesh, in our DFT code, 4 runs (108 to 109 atoms): 42 to 54 s each on one H100.", "single points in PBEsol, RPBE, optB86b-vdW, in our DFT code, 2 runs (108 to 109 atoms): 11 to 26 s each on one H100.", "relaxations of a reference crystal or molecule in each functional, in our DFT code, 8 runs (1 to 8 atoms): 6 to 13 s each on 8 vCPUs (AMD EPYC).", "a search for forms and paths with the learned potential PET-OMat-S 1.0, which only proposes structures (109 atoms): 1,063 s on 8 vCPUs (AMD EPYC).", "a stretch of the search for the lowest path, which is many r²SCAN relaxations and elastic bands, in our DFT code (109 atoms): 210 s on one H100."]}